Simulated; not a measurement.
{"formula": "Ca2PtZn3", "space_group": "P6_3/mmc", "property": "plasma frequency and Fermi velocity", "method": {"name": "r²SCAN", "program": "The DFT code and BoltzTraP2 26.3.1", "known_error": "In our tests on 28 metals, its plasma frequencies missed the measured ones by 13% in the median and were mostly too high, most of all in the magnets Fe and FeSn, at 1.7 and 2.6 times the measured."}, "notes": ["BoltzTraP2 interpolated the bands from 3600 irreducible k-points. The sums over the Fermi surface are at 300 K, without spin–orbit coupling. The plasma frequency is Drude's, unscreened. All electrons are taken to have one mean free path λ, which isn't calculated. Correlations that make electrons heavier are left out."], "structure": {"cell": {"a": 5.401, "c": 8.95}, "sites": [["Ca", "4f", "1/3", "2/3", 0.0544], ["Pt", "2a", 0, 0, 0], ["Zn", "6h", 0.8364, 0.6728, 0.25]], "relaxed_in": "r²SCAN", "starting_structure": "a guess, made by putting other elements into another crystal's structure, and relaxing or resizing it with learned potentials"}, "values": {"plasma_frequency_eV": 4.64, "rms_fermi_velocity_1e5_m_per_s": 5.74, "resistivity_times_mean_free_path_1e-16_ohm_m2": 14.0, "lowest_plasma_frequency_eV": 4.55, "highest_plasma_frequency_eV": 4.68, "resistivity_times_mean_free_path_along_best_axis_1e-16_ohm_m2": 13.8, "resistivity_times_mean_free_path_along_worst_axis_1e-16_ohm_m2": 14.2}, "ground_state": {"method": "r²SCAN", "program": "dft", "energy_above_hull_meV_per_atom": 0, "magnetic_order": "none"}, "notes_on_the_results": {"notes": ["The plasma frequency is 4.68 eV in the ab plane and 4.55 along c, with a root mean square of 4.64. On their own k-mesh, these sums have 0.47 states per eV and atom at the Fermi level.", "The resistivity times λ is 13.8 × 10⁻¹⁶ Ω m² in the ab plane and 14.2 along c, with a harmonic mean of 14.0."]}, "run_times": {"this_property": ["r²SCAN single point with band energies (12 atoms, 320 k-points, bands at 48 k-points): 23 s on 4 vCPUs (AMD EPYC).", "r²SCAN single point with band energies, 11 runs (12 atoms, 320 k-points): from 11 s (bands at 95 k-points) to 63 s (bands at 1,800 k-points) on 16 vCPUs (AMD EPYC), summing to 4.8 min.", "BoltzTraP2, band interpolation and Boltzmann transport, 5 runs (12 atoms, 6 bands): from 5 s (95 irreducible k-points) to 15 s (1,254 irreducible k-points) on 4 vCPUs (AMD EPYC), summing to 38 s.", "BoltzTraP2, band interpolation and Boltzmann transport (12 atoms, 6 bands, 3,600 irreducible k-points): 71 s on 32 vCPUs (Intel Xeon).", "Together these used 2.0 vCPU-hours."]}}